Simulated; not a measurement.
{"material": "P-31m InSiTe₃(0001) on I4₁/amd YVO₄(100)", "family": "junctions of semiconductors and insulators", "design": {"substrate": "YVO4", "film": "InSiTe3", "fit": 1}, "method": "One abrupt interface between two stoichiometric slabs in vacuum, at 0 K, with the film strained to the substrate. Indices are on the axes of each space group's standard setting. Each crystal was relaxed beforehand in r²SCAN+rVV10 in VASP. The learned potential PET-MAD ranked its faces and endings, and with D3 chose the arrangement, and but for magnetic metals and some other magnets set the film's thinning and inner displacements and each slab's far face, which DFT holds as they are. r²SCAN+rVV10 in our DFT code (PAW, 480 eV, dipole correction) relaxed up to 6 Å on each side of the interface, and the same atoms of each slab alone, for up to three pairs of endings. The values are those of the pair with the highest work of separation less the cost of its two cuts, which is the potential's less what the bare slabs gain in DFT. Band edges are those of the unstrained bulk crystals in HSE06, plus any spin–orbit shift from r²SCAN in VASP, lined up by the atoms' potentials in each slab's middle, and followed to the interface along any field there.", "check_against_measurements": {"summary": "The valence offsets were compared with published measurements on 103 pairs, whatever face was measured, and the conduction offsets on 40, many of them derived from measured gaps. They were 0.91 and 0.93 eV off (root mean square). Half of the valence offsets were within 0.38 eV, but 19 missed by over 1 eV, and the worst by 3.9 eV. Sorted afterwards, those with a face that is said to be made neutral by a partly filled plane, or with a warning of a field, did no better than predicting no change, and those with a gap of over 6 eV were about 1.2 eV off. The work and the dipole are unchecked. About a fifth of the library was added after this comparison: most of its magnets, ordered alloys and semimetals, every crystal of over 24 atoms, and those with Pr, Nd or a noble gas.", "properties": {"valence offset": {"bar": "missed, with a mean error in a change of 0.92 eV, against a bar of 0.35 and 1.76 for predicting no change", "least_change_taken_as_resolved": "0.95 eV"}, "conduction offset": {"bar": "missed, with a mean error in a change of 0.70 eV, against a bar of 0.35 and 1.42 for predicting no change", "least_change_taken_as_resolved": "0.95 eV"}}}, "known_limit": "Our DFT code often warns that a k-mesh, which is shifted off Γ, lacks the crystal's symmetry. For 107 bulk crystals with that warning, the HSE06 gaps were within 0.1 eV of VASP's. Its effect on the slabs is untested.", "warnings": ["Nothing tests how far the two crystals would react in time, or whether this interface could be grown. Other faces, endings or oxygen contents can give very different values."], "substrate": {"formula": "YVO4", "space_group": "I4_1/amd", "lattice_lengths_A": [7.104, 7.104, 6.284], "face": "(100)", "cells_in_the_ending": 1, "outer_planes_before_relaxing": "O₂, Y₂V₂O₄ at 1.3 Å, O₂ at 2.6 Å", "on_the_relaxed_bare_face": "each element's outermost atom lies at a depth of 0.0 Å for O, 1.2 Å for V and 1.3 Å for Y", "hse06_gap_eV": 4.45, "r2scan_rvv10_gap_without_spin_orbit_coupling_eV": 3.3, "spin_orbit_coupling_included": true, "bare_ionisation_energy_eV": 8.65, "bare_electron_affinity_eV": 4.2}, "film": {"formula": "InSiTe3", "space_group": "P-31m", "lattice_lengths_A": [7.08, 7.08, 7.206], "face": "(0001)", "cells_in_the_ending": 1, "outer_planes_before_relaxing": "Te₃, Si at 0.7 Å, In₂ at 1.9 Å", "on_the_relaxed_bare_face": "each element's outermost atom lies at a depth of 0.0 Å for Te, 0.7 Å for Si and 1.9 Å for In", "note": "The lattice lengths are the unstrained crystal's, and the bare levels the strained film's.", "hse06_gap_eV": 0.87, "r2scan_rvv10_gap_without_spin_orbit_coupling_eV": 0.67, "spin_orbit_coupling_included": true, "bare_ionisation_energy_eV": 5.5, "bare_electron_affinity_eV": 4.63}, "fit": "2 cells of InSiTe₃(0001) on 2 of YVO₄(100), with [11-20] along [010], in 89.3 Å² and 224 atoms; the film is strained by +2.5% and +0.3% in the plane and −1.0% along its normal", "values": {"valence_offset_eV": 3.07, "conduction_offset_eV": -0.51, "work_of_separation_J_per_m2": 0.3, "shortest_distance_across_A": 3.16, "interface_dipole_eV": -0.08, "alignment": "straddling (type I), with the lower conduction edge in InSiTe₃ and the higher valence edge in InSiTe₃"}, "standard_errors": {}, "definitions": {"valence_offset_eV": "The film's valence edge less the substrate's.", "conduction_offset_eV": "The film's conduction edge less the substrate's.", "work_of_separation_J_per_m2": "The energy to part the interface into two relaxed slabs, with the film still strained.", "shortest_distance_across_A": "The shortest distance between an atom of the substrate and one of the film.", "interface_dipole_eV": "How far joining raises the film's levels against the substrate's, from where a common vacuum level puts them."}, "search": ["the learned potential PET-MAD, with D3's dispersion, relaxed 32 placings, and has a work of separation of 0.32 J/m² for this one", "YVO₄ ends, before relaxing and in one cell of its face, in O₂, Y₂V₂O₄ at 1.3 Å, O₂ at 2.6 Å", "InSiTe₃ ends, before relaxing and in one cell of its face, in Te₃, Si at 0.7 Å, In₂ at 1.9 Å"], "other_endings": [], "bonding": "shortest distance across 3.16 Å (Te–O, the film's atom first); contacts within 1.17 times their covalent radii and 0.7 Å of both atoms' shortest: none", "structure": {"cell_A": [[0.0, 7.104, 0.0], [-12.567, 0.0, 0.0], [0.0, 0.0, 61.44]], "symbols": "O O Y Y V V O O O O O O O O Y Y V V O O O O O O O O Y Y V V O O O O O O O O Y Y V V O O O O O O O O Y Y V V O O O O O O O O Y Y V V O O O O O O O O Y Y V V O O O O O O O O Y Y V V O O O O O O O O Y Y V V O O O O O O O O Y Y V V O O O O O O O O Y Y V V O O O O O O O O Y Y V V O O O O O O Te Te Te Si In In Si Te Te Te Te Te Te Si In In Si Te Te Te Te Te Te Si In In Si Te Te Te Te Te Te Si In In Si Te Te Te Te Te Te Si In In Si Te Te Te Te Te Te Si In In Si Te Te Te Te Te Te Si In In Si Te Te Te Te Te Te Si In In Si Te Te Te", "substrate_atoms": 144, "positions_from_the_learned_potential_A": [[-1.16, 3.55, 6.86], [-0.4, 0.0, 6.86], [-4.75, 7.1, 8.18], [-3.1, 3.55, 8.18], [-6.29, 3.55, 8.04], [-1.56, 7.1, 8.04], [-5.15, 2.25, 7.99], [-2.7, 1.3, 7.99], [-5.15, 4.85, 7.98], [-2.7, 5.8, 7.99], [-0.5, 7.1, 9.42], [-1.07, 3.55, 9.42], [-4.25, 7.1, 10.36], [-3.61, 3.55, 10.36], [-1.56, 3.55, 11.64], [-6.3, 7.1, 11.65], [-3.14, 7.1, 11.67], [-4.71, 3.55, 11.67], [-2.06, 5.8, 11.68], [-5.8, 4.86, 11.67], [-2.06, 1.31, 11.67], [-5.8, 2.24, 11.67], [-3.62, 3.55, 12.97], [-4.24, 0.0, 12.97], [-1.09, 3.55, 13.9], [-0.48, 0.0, 13.9], [-4.71, 0.0, 15.21], [-3.14, 3.55, 15.21], [-6.28, 3.55, 15.21], [-1.57, 0.0, 15.21], [-5.19, 2.24, 15.21], [-2.67, 1.31, 15.21], [-5.19, 4.87, 15.21], [-2.67, 5.79, 15.21], [-0.48, 0.0, 16.53], [-1.09, 3.55, 16.53], [-4.24, 0.0, 17.45], [-3.62, 3.55, 17.45], [-1.57, 3.55, 18.76], [-6.28, 0.0, 18.76], [-3.14, 0.0, 18.76], [-4.71, 3.55, 18.76], [-2.05, 5.79, 18.76], [-5.81, 4.87, 18.76], [-2.05, 1.31, 18.76], [-5.81, 2.24, 18.76], [-3.62, 3.55, 20.08], [-4.24, 0.0, 20.08], [-1.09, 3.55, 21.0], [-0.48, 0.0, 21.0], [-4.7, 0.0, 22.31], [-3.15, 3.55, 22.31], [-6.29, 3.56, 22.31], [-1.57, 7.1, 22.31], [-5.2, 2.25, 22.32], [-2.66, 1.3, 22.32], [-5.2, 4.87, 22.29], [-2.65, 5.79, 22.3], [-0.46, 7.08, 23.62], [-1.11, 3.54, 23.62], [-4.21, 7.02, 24.55], [-3.64, 3.64, 24.55], [-1.61, 3.55, 25.79], [-6.25, 0.01, 25.8], [-3.15, 0.01, 25.91], [-4.71, 3.55, 25.9], [-2.03, 5.8, 26.09], [-5.84, 4.86, 26.08], [-2.01, 1.3, 25.86], [-5.85, 2.26, 25.85], [-3.57, 3.44, 27.12], [-4.3, 0.13, 27.11], [-7.45, 3.55, 6.86], [-6.69, 0.0, 6.86], [-11.03, 7.1, 8.18], [-9.39, 3.55, 8.18], [-0.01, 3.55, 8.04], [-7.84, 7.1, 8.04], [-11.43, 2.25, 7.99], [-8.99, 1.3, 7.99], [-11.43, 4.85, 7.98], [-8.98, 5.8, 7.99], [-6.78, 7.1, 9.42], [-7.35, 3.55, 9.42], [-10.53, 7.1, 10.36], [-9.89, 3.55, 10.36], [-7.84, 3.55, 11.64], [-0.01, 7.1, 11.65], [-9.43, 7.1, 11.67], [-10.99, 3.55, 11.67], [-8.34, 5.8, 11.68], [-12.08, 4.86, 11.67], [-8.34, 1.31, 11.67], [-12.08, 2.24, 11.67], [-9.9, 3.55, 12.97], [-10.52, 0.0, 12.97], [-7.38, 3.55, 13.9], [-6.76, 0.0, 13.9], [-11.0, 0.0, 15.21], [-9.43, 3.55, 15.21], [0.0, 3.55, 15.21], [-7.85, 0.0, 15.21], [-11.47, 2.24, 15.21], [-8.95, 1.31, 15.21], [-11.47, 4.87, 15.21], [-8.95, 5.79, 15.21], [-6.76, 0.0, 16.53], [-7.38, 3.55, 16.53], [-10.52, 0.0, 17.45], [-9.9, 3.55, 17.45], [-7.85, 3.55, 18.76], [0.0, 0.0, 18.76], [-9.43, 0.0, 18.76], [-11.0, 3.55, 18.76], [-8.33, 5.79, 18.76], [-12.09, 4.87, 18.76], [-8.33, 1.31, 18.76], [-12.09, 2.24, 18.76], [-9.9, 3.55, 20.08], [-10.52, 0.0, 20.08], [-7.38, 3.55, 21.0], [-6.76, 0.0, 21.0], [-10.98, 0.0, 22.31], [-9.44, 3.55, 22.31], [-0.0, 3.55, 22.31], [-7.85, 0.0, 22.31], [-11.49, 2.24, 22.3], [-8.94, 1.31, 22.3], [-11.48, 4.86, 22.32], [-8.94, 5.8, 22.32], [-6.75, 0.02, 23.63], [-7.4, 3.58, 23.62], [-10.5, 0.08, 24.56], [-9.93, 3.47, 24.55], [-7.9, 3.55, 25.79], [-12.54, 7.1, 25.8], [-9.43, 7.1, 25.91], [-11.0, 3.55, 25.91], [-8.29, 5.81, 25.87], [-12.14, 4.85, 25.86], [-8.31, 1.31, 26.08], [-12.12, 2.24, 26.08], [-9.85, 3.66, 27.11], [-10.58, 6.98, 27.12], [-12.48, 0.5, 54.57], [-1.98, 4.06, 54.57], [-10.37, 4.01, 54.58], [-4.08, 2.86, 53.86], [-12.44, 2.86, 52.71], [-2.0, 6.41, 52.7], [-4.09, 2.86, 51.56], [-1.98, 1.67, 50.84], [-12.48, 5.22, 50.84], [-10.36, 1.71, 50.83], [-12.48, 0.52, 47.45], [-1.98, 4.06, 47.45], [-10.36, 4.01, 47.47], [-4.09, 2.87, 46.74], [-12.45, 2.87, 45.58], [-2.0, 6.41, 45.58], [-4.09, 2.86, 44.42], [-1.98, 1.67, 43.71], [-12.48, 5.22, 43.7], [-10.36, 1.71, 43.69], [-12.48, 0.52, 40.32], [-1.98, 4.06, 40.32], [-10.36, 4.01, 40.33], [-4.09, 2.87, 39.6], [-12.45, 2.87, 38.44], [-2.0, 6.41, 38.44], [-4.09, 2.86, 37.29], [-1.98, 1.67, 36.57], [-12.48, 5.22, 36.57], [-10.36, 1.71, 36.56], [-12.47, 0.53, 33.3], [-1.97, 4.09, 33.29], [-10.36, 4.06, 33.29], [-4.08, 2.91, 32.56], [-12.45, 2.9, 31.44], [-1.99, 6.45, 31.42], [-4.07, 2.93, 30.25], [-1.95, 1.75, 29.58], [-12.48, 5.3, 29.57], [-10.37, 1.81, 29.61], [-6.2, 4.06, 54.57], [-8.26, 0.5, 54.57], [-4.08, 0.45, 54.58], [-10.37, 6.42, 53.86], [-6.16, 6.41, 52.71], [-8.28, 2.86, 52.7], [-10.37, 6.41, 51.56], [-8.26, 5.22, 50.84], [-6.2, 1.66, 50.84], [-4.08, 5.26, 50.83], [-6.19, 4.07, 47.45], [-8.26, 0.51, 47.45], [-4.08, 0.46, 47.47], [-10.37, 6.42, 46.74], [-6.16, 6.42, 45.58], [-8.28, 2.86, 45.58], [-10.37, 6.41, 44.42], [-8.26, 5.22, 43.71], [-6.2, 1.66, 43.7], [-4.08, 5.26, 43.69], [-6.19, 4.07, 40.32], [-8.26, 0.51, 40.32], [-4.08, 0.46, 40.33], [-10.37, 6.42, 39.6], [-6.16, 6.42, 38.44], [-8.28, 2.86, 38.44], [-10.37, 6.41, 37.29], [-8.26, 5.22, 36.57], [-6.2, 1.66, 36.57], [-4.08, 5.26, 36.56], [-6.19, 4.08, 33.3], [-8.25, 0.54, 33.29], [-4.07, 0.51, 33.29], [-10.36, 6.46, 32.56], [-6.16, 6.45, 31.44], [-8.28, 2.91, 31.41], [-10.36, 6.49, 30.25], [-8.23, 5.31, 29.58], [-6.19, 1.74, 29.57], [-4.08, 5.35, 29.61]], "relaxed_positions_A": [[-1.16, 3.55, 6.86], [-0.4, 0.0, 6.86], [-4.75, 7.1, 8.18], [-3.1, 3.55, 8.18], [-6.29, 3.55, 8.04], [-1.56, 7.1, 8.04], [-5.15, 2.25, 7.99], [-2.7, 1.3, 7.99], [-5.15, 4.85, 7.98], [-2.7, 5.8, 7.99], [-0.5, 7.1, 9.42], [-1.07, 3.55, 9.42], [-4.25, 7.1, 10.36], [-3.61, 3.55, 10.36], [-1.56, 3.55, 11.64], [-6.3, 7.1, 11.65], [-3.14, 7.1, 11.67], [-4.71, 3.55, 11.67], [-2.06, 5.8, 11.68], [-5.8, 4.86, 11.67], [-2.06, 1.31, 11.67], [-5.8, 2.24, 11.67], [-3.62, 3.55, 12.97], [-4.24, 0.0, 12.97], [-1.09, 3.55, 13.9], [-0.48, 0.0, 13.9], [-4.71, 0.0, 15.21], [-3.14, 3.55, 15.21], [-6.28, 3.55, 15.21], [-1.57, 0.0, 15.21], [-5.19, 2.24, 15.21], [-2.67, 1.31, 15.21], [-5.19, 4.87, 15.21], [-2.67, 5.79, 15.21], [-0.48, 0.0, 16.53], [-1.09, 3.55, 16.53], [-4.24, 0.0, 17.45], [-3.62, 3.55, 17.45], [-1.57, 3.55, 18.76], [-6.28, 0.0, 18.76], [-3.14, 0.0, 18.76], [-4.71, 3.55, 18.76], [-2.05, 5.79, 18.76], [-5.81, 4.87, 18.76], [-2.05, 1.31, 18.76], [-5.81, 2.24, 18.76], [-3.62, 3.55, 20.08], [-4.24, 0.0, 20.08], [-1.09, 3.55, 21.0], [-0.48, 0.0, 21.0], [-4.7, 0.0, 22.32], [-3.15, 3.55, 22.32], [-6.29, 3.56, 22.31], [-1.57, 7.1, 22.31], [-5.2, 2.25, 22.32], [-2.66, 1.31, 22.31], [-5.2, 4.87, 22.29], [-2.65, 5.79, 22.29], [-0.47, 7.08, 23.62], [-1.1, 3.53, 23.62], [-4.22, 7.03, 24.54], [-3.64, 3.64, 24.54], [-1.6, 3.56, 25.81], [-6.25, 0.01, 25.82], [-3.15, 0.01, 25.89], [-4.71, 3.55, 25.89], [-2.02, 5.81, 26.06], [-5.84, 4.86, 26.06], [-2.01, 1.31, 25.84], [-5.85, 2.26, 25.83], [-3.57, 3.45, 27.1], [-4.29, 0.13, 27.1], [-7.45, 3.55, 6.86], [-6.69, 0.0, 6.86], [-11.03, 7.1, 8.18], [-9.39, 3.55, 8.18], [-0.01, 3.55, 8.04], [-7.84, 7.1, 8.04], [-11.43, 2.25, 7.99], [-8.99, 1.3, 7.99], [-11.43, 4.85, 7.98], [-8.98, 5.8, 7.99], [-6.78, 7.1, 9.42], [-7.35, 3.55, 9.42], [-10.53, 7.1, 10.36], [-9.89, 3.55, 10.36], [-7.84, 3.55, 11.64], [-0.01, 7.1, 11.65], [-9.43, 7.1, 11.67], [-10.99, 3.55, 11.67], [-8.34, 5.8, 11.68], [-12.08, 4.86, 11.67], [-8.34, 1.31, 11.67], [-12.08, 2.24, 11.67], [-9.9, 3.55, 12.97], [-10.52, 0.0, 12.97], [-7.38, 3.55, 13.9], [-6.76, 0.0, 13.9], [-11.0, 0.0, 15.21], [-9.43, 3.55, 15.21], [0.0, 3.55, 15.21], [-7.85, 0.0, 15.21], [-11.47, 2.24, 15.21], [-8.95, 1.31, 15.21], [-11.47, 4.87, 15.21], [-8.95, 5.79, 15.21], [-6.76, 0.0, 16.53], [-7.38, 3.55, 16.53], [-10.52, 0.0, 17.45], [-9.9, 3.55, 17.45], [-7.85, 3.55, 18.76], [0.0, 0.0, 18.76], [-9.43, 0.0, 18.76], [-11.0, 3.55, 18.76], [-8.33, 5.79, 18.76], [-12.09, 4.87, 18.76], [-8.33, 1.31, 18.76], [-12.09, 2.24, 18.76], [-9.9, 3.55, 20.08], [-10.52, 0.0, 20.08], [-7.38, 3.55, 21.0], [-6.76, 0.0, 21.0], [-10.99, -0.0, 22.32], [-9.44, 3.55, 22.32], [-0.0, 3.55, 22.31], [-7.85, 0.01, 22.31], [-11.49, 2.24, 22.29], [-8.94, 1.32, 22.29], [-11.48, 4.86, 22.32], [-8.94, 5.8, 22.32], [-6.75, 0.02, 23.62], [-7.39, 3.58, 23.62], [-10.5, 0.08, 24.54], [-9.92, 3.47, 24.54], [-7.89, 3.55, 25.81], [-12.54, 7.1, 25.81], [-9.43, 7.1, 25.9], [-10.99, 3.56, 25.89], [-8.3, 5.8, 25.84], [-12.13, 4.86, 25.83], [-8.31, 1.3, 26.06], [-12.12, 2.25, 26.06], [-9.86, 3.67, 27.1], [-10.57, 6.99, 27.1], [-12.47, 0.5, 54.74], [-1.97, 4.06, 54.75], [-10.36, 4.01, 54.76], [-4.08, 2.86, 54.03], [-12.44, 2.86, 52.88], [-1.99, 6.41, 52.88], [-4.08, 2.86, 51.73], [-1.97, 1.67, 51.02], [-12.47, 5.22, 51.02], [-10.36, 1.71, 51.01], [-12.47, 0.52, 47.63], [-1.97, 4.06, 47.63], [-10.35, 4.01, 47.64], [-4.08, 2.87, 46.91], [-12.44, 2.87, 45.76], [-1.99, 6.41, 45.75], [-4.08, 2.86, 44.6], [-1.97, 1.67, 43.88], [-12.47, 5.22, 43.88], [-10.36, 1.71, 43.87], [-12.47, 0.52, 40.49], [-1.97, 4.06, 40.49], [-10.35, 4.01, 40.51], [-4.08, 2.87, 39.78], [-12.44, 2.87, 38.62], [-1.99, 6.41, 38.62], [-4.08, 2.86, 37.46], [-1.97, 1.67, 36.75], [-12.47, 5.22, 36.74], [-10.36, 1.71, 36.74], [-12.46, 0.52, 33.35], [-1.97, 4.08, 33.35], [-10.35, 4.06, 33.36], [-4.08, 2.9, 32.6], [-12.44, 2.89, 31.51], [-1.99, 6.45, 31.49], [-4.07, 2.93, 30.28], [-1.94, 1.74, 29.6], [-12.47, 5.3, 29.59], [-10.36, 1.82, 29.64], [-6.19, 4.06, 54.74], [-8.25, 0.5, 54.75], [-4.08, 0.45, 54.76], [-10.36, 6.42, 54.03], [-6.15, 6.42, 52.88], [-8.27, 2.86, 52.88], [-10.36, 6.41, 51.73], [-8.25, 5.22, 51.02], [-6.19, 1.66, 51.02], [-4.07, 5.26, 51.01], [-6.19, 4.07, 47.63], [-8.26, 0.51, 47.63], [-4.07, 0.46, 47.64], [-10.36, 6.42, 46.91], [-6.16, 6.42, 45.76], [-8.27, 2.86, 45.75], [-10.36, 6.41, 44.6], [-8.25, 5.22, 43.88], [-6.19, 1.66, 43.88], [-4.07, 5.26, 43.87], [-6.19, 4.07, 40.49], [-8.26, 0.51, 40.49], [-4.07, 0.46, 40.51], [-10.36, 6.42, 39.78], [-6.16, 6.42, 38.62], [-8.27, 2.86, 38.62], [-10.36, 6.41, 37.46], [-8.25, 5.22, 36.75], [-6.19, 1.66, 36.74], [-4.07, 5.26, 36.74], [-6.18, 4.08, 33.35], [-8.25, 0.54, 33.35], [-4.07, 0.5, 33.36], [-10.35, 6.46, 32.6], [-6.15, 6.45, 31.5], [-8.28, 2.9, 31.49], [-10.35, 6.49, 30.29], [-8.22, 5.31, 29.61], [-6.19, 1.75, 29.59], [-4.07, 5.36, 29.63]], "largest_force_eV_per_A": 0.046}, "run_times": ["structure search with the learned potential PET-MAD and D3 (224 atoms): 529 s on 16 vCPUs (AMD EPYC).", "r²SCAN+rVV10 potentials and edges of a bulk crystal in our DFT code, 2 runs (10 to 12 atoms): 5 to 9 s each on 16 vCPUs (AMD EPYC).", "HSE06 band edges of a bulk crystal in our DFT code, 2 runs (10 to 12 atoms): 15 to 21 s each on 16 vCPUs (AMD EPYC, Intel Xeon).", "r²SCAN+rVV10 relaxation of a slab in our DFT code, 3 runs (80 to 224 atoms): 72 to 2,505 s each on 16 vCPUs (AMD EPYC, Intel Xeon).", "r²SCAN+rVV10 single point of a slab in our DFT code, 3 runs (80 to 224 atoms): 121 to 652 s each on 16 vCPUs (Intel Xeon)."]}